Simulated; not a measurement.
{"step": "CH3NC* → CH2NC* + H*", "face": "RhAl(110)", "method": "r²SCAN+rVV10 single points in two plane-wave PAW programs, our DFT code and VASP 6.6.1 (at 600 eV, mostly on its GW or hard potentials, with real-space projectors and from a rough start in RPBE), on a saddle and the minima on its two sides, as rev-vdW-DF2 made them from a learned potential's path. They share the slab of 64 atoms, the k-mesh and the smearing. Both values are without spin, so that they can be compared. rev-vdW-DF2 found no moment at the saddle, though r²SCAN may have a lower, magnetic state. The minima needn't be the lowest states of the reactants and products, and a star marks what is adsorbed. This tests the programs, and says nothing of the functional's own error.", "bonded": {"before": "C to 1 Rh", "top": "C to 1 Rh; H to 1 Rh", "after": "C to 1 Rh; H to 1 Rh"}, "top_above_the_minimum_before_it_eV": {"our DFT code": 1.5, "VASP": 1.499, "difference": "0.001 eV, 0.1% of their mean size"}, "top_above_the_minimum_after_it_eV": {"our DFT code": 0.063, "VASP": 0.062, "difference": "0.001 eV, of values near zero"}, "run_times": ["r²SCAN+rVV10 single point on a slab in our DFT code, with a search for lower electronic states, 3 runs (70 atoms): 90 to 189 s each on 16 vCPUs (AMD EPYC, Intel Xeon)."]}